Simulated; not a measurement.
{"formula": "Cu2CrS4", "space_group": "I-42m", "property": "effective masses", "method": {"name": "r²SCAN+rVV10 without spin–orbit coupling or phonons, as the bare bands' conductivity masses, averaged over each edge's carriers at 300 K", "program": "The DFT code and BoltzTraP2 26.3.1", "known_error": "We have no test on the edges of a gap that may lie between d levels, whose masses depend strongly on the functional."}, "notes": ["A carrier's mass is the harmonic mean over directions.", "The distance to the next band is the least at one k-point, among the states within 0.1 eV of the edge.", "Values are capped at 50 mₑ. A heavier mass is only rough, and the interpolation's noise can make it far too light.", "Coordinates of k are in the reciprocal axes of the conventional cell.", "The remaining notes are on the crystal's structure and ground state.", "r²SCAN+rVV10 puts Cu's and Ag's filled d levels too high, so such a compound's gap is typically 0.6 to 1.1 eV too narrow, and can close."], "caution": "Some of these results are doubtful; see the notes after them.", "values": {"electron_mass_mₑ": 2.2, "electron_masses_by_direction_mₑ": {"in the ab plane": 2.1, "along c": 2.2}, "electron_density_of_states_mass_mₑ": 1.9, "effective_density_of_conduction_states_at_300_K_per_cm3": 6.8e+19, "conduction_bottom_at": "zone-boundary point k = (0, 0, 1)", "distance_to_the_next_conduction_band_eV": 0.03, "hole_mass_mₑ": 0.92, "hole_masses_by_direction_mₑ": {"in the ab plane": 0.62, "along c": "over 50"}, "hole_density_of_states_mass_mₑ": 3.0, "effective_density_of_valence_states_at_300_K_per_cm3": 1.3e+20, "valence_top_at": "zone-boundary point k = (0.5, 0.5, 0)", "distance_to_the_next_valence_band_eV": 0.06}, "structure": {"cell": {"a": 5.217, "c": 9.947}, "sites": [["Cu", "4c", 0, 0.5, 0], ["Cr", "2a", 0, 0, 0], ["S", "8i", 0.2299, 0.2299, 0.1286]], "relaxed_in": "r²SCAN+rVV10", "starting_structure": "a guess, made by putting other elements into another crystal's structure, and relaxing or resizing it with learned potentials"}, "ground_state": {"method": "r²SCAN+rVV10", "program": "dft", "energy_above_hull_meV_per_atom": 146, "magnetic_order": "none"}, "notes_on_the_results": {"notes": ["Holes, whose edge lies at the zone-boundary point k = (0.5, 0.5, 0): 0.62 mₑ in the ab plane and over 68 along c, with a harmonic mean of 0.92. Their density-of-states mass, with all bands and valleys, is 2.96 mₑ. At the edge's own wavevector, the next band lies 0.10 eV lower. Among the states within 0.1 eV of the edge, that vertical distance falls to about 0.06 eV.", "The gap of these bands, 0.39 eV, is well under HSE06's with spin–orbit coupling, 1.15, but HSE06 can overstate the gaps of such compounds, so either may be the nearer."]}, "run_times": {"this_property": ["r²SCAN+rVV10 single point with band energies, 2 runs (7 atoms, 200 k-points): 11 s (bands at 1 k-point) and 15 s (bands at 50 k-points) on 4 vCPUs (AMD EPYC).", "r²SCAN+rVV10 single point with band energies, 4 runs (7 atoms, 200 k-points): from 12 s (bands at 242 k-points) to 13 s (bands at 320 k-points) on 16 vCPUs (AMD EPYC), summing to 49 s.", "BoltzTraP2, band interpolation and Boltzmann transport (7 atoms, 5 bands, 441 irreducible k-points): 6 s on 4 vCPUs (Intel Xeon).", "Together these used 15 vCPU-minutes."]}}